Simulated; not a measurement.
{"material": "AgBiTe2", "space_group": "R-3m (166)", "method": "Plane-wave PAW DFT, on a perfect, fully ordered crystal, which may really be disordered, or stable only at another pressure or temperature. The main method, r²SCAN, relaxed it at 0 K within its space group, and searched its primitive cell for a lower electronic or magnetic state.", "no_result": "In r²SCAN it has a gap, of 0.12 eV on its k-mesh, and no Fermi surface was found, so no Hall coefficient was calculated.", "structure_in_r²SCAN": {"conventional_cell": {"lengths_A": [4.4082, 4.4082, 21.1313], "angles_deg": [90.0, 90.0, 120.0]}, "primitive_vectors_A": [[2.2041, 1.2725, 7.0438], [-2.2041, 1.2725, 7.0438], [0.0, -2.5451, 7.0438]], "fractional_sites": [["Ag", 0.0, 0.0, 0.0], ["Bi", 0.5, 0.5, 0.5], ["Te", 0.2553, 0.2553, 0.2553], ["Te", 0.7447, 0.7447, 0.7447]]}, "run_times": ["r²SCAN relaxation of the crystal, with a search for lower electronic states, in the DFT code (4 atoms): 75 s on 32 vCPUs (AMD EPYC).", "r²SCAN Fermi sheets at 0 K, with their orbits in a magnetic field, in the DFT code (4 atoms): 37 s on 16 vCPUs (Intel Xeon)."]}